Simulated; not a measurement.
{"series": "Paramagnetic pairs with Sr on a site of Hf in monoclinic HfO₂, at the charge +1", "what_changes": "its partner (a small v is a vacancy)", "about": "These values are gathered from the members' own records, and the series may have further members that aren't given here. A pair of members is compared in the methods that have both. The methods disagree on it if two put it in opposite orders, each by more than any stated margin, and it's otherwise too close to tell if one is within that margin. Signs are counted likewise. A percentage is null where the mean size is within the margin. Agreement between methods doesn't show that they're right.", "quantities": [{"quantity": "the principal hyperfine coupling of ¹⁷⁷Hf, for the shell and along the axis where it's largest in HSE06, in MHz", "methods_and_checks": ["These are calculated by DFT in VASP, in HSE06, a dielectric-dependent PBE0, r²SCAN and PBEsol, all at HSE06's static structure, with no spin–orbit coupling. Even in the hybrids, a small isotropic part can be off by tens of per cent or more for that reason, as each record's tests on radicals show. Each cell has one k-point. For the same spin density a coupling goes as 1/S. Against measured couplings, HSE06's median error in size was 7% for nuclei other than transition-metal guests' own, which passed our check, and 39% for those, which missed it: d³ and d⁵ ions were too small, and the d⁷ and d⁸ ions of Co, Ni and Cu too large."], "members": [{"member": "S_O, S = 1/2", "note": "on site 2 of O's 2 kinds (3 Hf at a mean 2.08 Å in the crystal); never the lowest charge", "HSE06": -13.4, "DD-PBE0": -13.1, "r²SCAN": -15.1, "PBEsol": -10.5}, {"member": "W_Hf, S = 1/2", "note": "never the lowest charge", "HSE06": -27.6, "DD-PBE0": -26.6, "r²SCAN": -24.3, "PBEsol": -19.1}, {"member": "v_O, S = 1/2", "note": "on site 2 of O's 2 kinds (3 Hf at a mean 2.08 Å in the crystal); never the lowest charge", "HSE06": -26.6, "DD-PBE0": -25.9, "r²SCAN": -25.5, "PBEsol": -19.7}], "agreement": {"margin": 1.0, "all methods": {"on_each_member's_sign": {"agree": 3, "disagree": 0}, "on_each_pair's_order": {"agree": 2, "disagree": 0, "too_close_to_tell": 1}}, "DD-PBE0 against HSE06": {"on_each_member's_sign": {"agree": 3, "disagree": 0}, "on_each_pair's_order": {"agree": 2, "disagree": 0, "too_close_to_tell": 1}, "mean_difference": 0.667, "mean_absolute_difference_as_percent_of_the_mean_size": 3.0, "mean_absolute_difference_in_changes_between_members_as_percent_of_their_mean_size": 4.9}, "r²SCAN against HSE06": {"on_each_member's_sign": {"agree": 3, "disagree": 0}, "on_each_pair's_order": {"agree": 2, "disagree": 0, "too_close_to_tell": 1}, "mean_difference": 0.9, "mean_absolute_difference_as_percent_of_the_mean_size": 9.0, "mean_absolute_difference_in_changes_between_members_as_percent_of_their_mean_size": 35.2}, "PBEsol against HSE06": {"on_each_member's_sign": {"agree": 3, "disagree": 0}, "on_each_pair's_order": {"agree": 2, "disagree": 0, "too_close_to_tell": 1}, "mean_difference": 6.1, "mean_absolute_difference_as_percent_of_the_mean_size": 27.1, "mean_absolute_difference_in_changes_between_members_as_percent_of_their_mean_size": 39.4}}}, {"quantity": "the principal hyperfine coupling of ¹⁷O, for the shell and along the axis where it's largest in HSE06, in MHz", "methods_and_checks": ["These are calculated by DFT in VASP, in HSE06, a dielectric-dependent PBE0, r²SCAN and PBEsol, all at HSE06's static structure, with no spin–orbit coupling. Even in the hybrids, a small isotropic part can be off by tens of per cent or more for that reason, as each record's tests on radicals show. Each cell has one k-point. For the same spin density a coupling goes as 1/S. Against measured couplings, HSE06's median error in size was 7% for nuclei other than transition-metal guests' own, which passed our check, and 39% for those, which missed it: d³ and d⁵ ions were too small, and the d⁷ and d⁸ ions of Co, Ni and Cu too large."], "members": [{"member": "S_O, S = 1/2", "note": "on site 2 of O's 2 kinds (3 Hf at a mean 2.08 Å in the crystal); never the lowest charge", "HSE06": -125.0, "DD-PBE0": -123.0, "r²SCAN": -131.0, "PBEsol": -98.9}, {"member": "W_Hf, S = 1/2", "note": "never the lowest charge", "HSE06": -230.0, "DD-PBE0": -225.0, "r²SCAN": -249.0, "PBEsol": -186.0}, {"member": "v_O, S = 1/2", "note": "on site 2 of O's 2 kinds (3 Hf at a mean 2.08 Å in the crystal); never the lowest charge", "HSE06": -273.0, "DD-PBE0": -265.0, "r²SCAN": -279.0, "PBEsol": -177.0}], "agreement": {"margin": 1.0, "all methods": {"on_each_member's_sign": {"agree": 3, "disagree": 0}, "on_each_pair's_order": {"agree": 2, "disagree": 1}}, "DD-PBE0 against HSE06": {"on_each_member's_sign": {"agree": 3, "disagree": 0}, "on_each_pair's_order": {"agree": 3, "disagree": 0}, "mean_difference": 5.0, "mean_absolute_difference_as_percent_of_the_mean_size": 2.4, "mean_absolute_difference_in_changes_between_members_as_percent_of_their_mean_size": 4.1}, "r²SCAN against HSE06": {"on_each_member's_sign": {"agree": 3, "disagree": 0}, "on_each_pair's_order": {"agree": 3, "disagree": 0}, "mean_difference": -10.3, "mean_absolute_difference_as_percent_of_the_mean_size": 4.9, "mean_absolute_difference_in_changes_between_members_as_percent_of_their_mean_size": 8.8}, "PBEsol against HSE06": {"on_each_member's_sign": {"agree": 3, "disagree": 0}, "on_each_pair's_order": {"agree": 2, "disagree": 1}, "mean_difference": 55.4, "mean_absolute_difference_as_percent_of_the_mean_size": 26.4, "mean_absolute_difference_in_changes_between_members_as_percent_of_their_mean_size": 47.2}}}]}